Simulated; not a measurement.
{"material": "Fd-3m Si(111) on I4/mmm Bi₂O₂Se(101)", "family": "junctions of semiconductors and insulators", "design": {"substrate": "Bi2O2Se", "film": "Si", "fit": 1}, "method": "One abrupt interface between two stoichiometric slabs in vacuum, at 0 K, with the film strained to the substrate. Indices are on the axes of each space group's standard setting. Each crystal was relaxed beforehand in r²SCAN+rVV10 in VASP. The learned potential PET-MAD ranked its faces and endings, and with D3 chose the arrangement, and but for magnetic metals and some other magnets set the film's thinning and inner displacements and each slab's far face, which DFT holds as they are. r²SCAN+rVV10 in our DFT code (PAW, 480 eV, dipole correction) relaxed up to 6 Å on each side of the interface, and the same atoms of each slab alone, for up to three pairs of endings. The values are those of the pair with the highest work of separation less the cost of its two cuts, which is the potential's less what the bare slabs gain in DFT. A bare slab of diamond, Si, Ge or SiC is then run again, as a single point, from parallel and opposed spins on its atoms that lack a fourth neighbour. If that lowers it by over 0.02 J/m², the joined cell is run from the same start. A cell that spin lowers by over 0.005 J/m², and leaves with a force of over 0.3 eV/Å, is relaxed again with it, and each cell's lowest state counts. That is done for the first pair of endings, and for any other that trails it by less than the first's bare slabs gain plus 0.15 J/m², and their ranking then counts each joined cell's gain too. Band edges are those of the unstrained bulk crystals in HSE06, plus any spin–orbit shift, lined up by the atoms' potentials in each slab's middle, and followed to the interface along any field there. The spin–orbit shifts of Bi₂O₂Se are HSE06's own, on that build. They're how far the whole zone's edges move, against the mean potential, when the coupling is turned on.", "check_against_measurements": {"summary": "The valence offsets were compared with published measurements on 103 pairs, whatever face was measured, and the conduction offsets on 40, many of them derived from measured gaps. They were 0.91 and 0.93 eV off (root mean square). Half of the valence offsets were within 0.38 eV, but 19 missed by over 1 eV, and the worst by 3.9 eV. Sorted afterwards, those with a face that is said to be made neutral by a partly filled plane, or with a warning of a field, did no better than predicting no change, and those with a gap of over 6 eV were about 1.2 eV off. The work and the dipole are unchecked. About a fifth of the library was added after this comparison: most of its magnets, ordered alloys and semimetals, every crystal of over 24 atoms, and those with Pr, Nd or a noble gas.", "properties": {"valence offset": {"bar": "missed, with a mean error in a change of 0.92 eV, against a bar of 0.35 and 1.76 for predicting no change", "least_change_taken_as_resolved": "0.95 eV"}, "conduction offset": {"bar": "missed, with a mean error in a change of 0.70 eV, against a bar of 0.35 and 1.42 for predicting no change", "least_change_taken_as_resolved": "0.95 eV"}}}, "known_limit": "Our DFT code often warns that a k-mesh, which is shifted off Γ, lacks the crystal's symmetry. For 107 bulk crystals with that warning, the HSE06 gaps were within 0.1 eV of VASP's. Its effect on the slabs is untested.", "warnings": ["Nothing tests how far the two crystals would react in time, or whether this interface could be grown. Other faces, endings or oxygen contents can give very different values."], "caution": "Some of these results are doubtful; see the notes after them.", "substrate": {"formula": "Bi2O2Se", "space_group": "I4/mmm", "lattice_lengths_A": [3.884, 3.884, 12.224], "face": "(101)", "cells_in_the_ending": 1, "outer_planes_before_relaxing": "Bi, O at 0.4 Å, Se at 1.3 Å, O at 2.2 Å", "on_the_relaxed_bare_face": "each element's outermost atom lies at a depth of 0.0 Å for Bi, 0.2 Å for O and 1.1 Å for Se", "hse06_gap_eV": 0.86, "r2scan_rvv10_gap_without_spin_orbit_coupling_eV": 0.85, "spin_orbit_coupling_included": true, "bare_ionisation_energy_eV": 4.84, "bare_electron_affinity_eV": 3.98}, "film": {"formula": "Si", "space_group": "Fd-3m", "lattice_lengths_A": [5.431, 5.431, 5.431], "face": "(111)", "cells_in_the_ending": 1, "outer_planes_before_relaxing": "Si, Si at 0.8 Å", "note": "The lattice lengths are the unstrained crystal's, and the bare levels the strained film's.", "hse06_gap_eV": 1.12, "r2scan_rvv10_gap_without_spin_orbit_coupling_eV": 0.72, "spin_orbit_coupling_included": false, "bare_ionisation_energy_eV": 5.1, "bare_electron_affinity_eV": 3.99}, "fit": "4 cells of Si(111) on 2 of Bi₂O₂Se(101), with [10-1] along [010], in 49.8 Å² and 128 atoms; the film is strained by +1.1% and −3.6% in the plane and +0.7% along its normal", "values": {"valence_offset_eV": null, "conduction_offset_eV": null, "work_of_separation_J_per_m2": 1.81, "shortest_distance_across_A": 1.66, "interface_dipole_eV": null, "alignment": null}, "standard_errors": {"valence_offset_eV": null, "conduction_offset_eV": null, "interface_dipole_eV": null}, "definitions": {"valence_offset_eV": "The film's valence edge less the substrate's.", "conduction_offset_eV": "The film's conduction edge less the substrate's.", "work_of_separation_J_per_m2": "The energy to part the interface into two relaxed slabs, with the film still strained.", "shortest_distance_across_A": "The shortest distance between an atom of the substrate and one of the film.", "interface_dipole_eV": "How far joining raises the film's levels against the substrate's, from where a common vacuum level puts them.", "standard_errors": "Rough allowances for tied endings, a field in a slab, charge in r²SCAN's bands or a semimetal's gap on the k-mesh. They aren't statistical, and leave out the method's own error."}, "search": ["the learned potential PET-MAD, with D3's dispersion, relaxed 32 placings, and has a work of separation of 1.88 J/m² for this one", "Bi₂O₂Se ends, before relaxing and in one cell of its face, in Bi, O at 0.4 Å, Se at 1.3 Å, O at 2.2 Å", "Si ends, before relaxing and in one cell of its face, in Si, Si at 0.8 Å", "the far face of Si, away from the interface, is capped with hydrogen, which the count of atoms includes"], "other_endings": [], "bonding": "shortest distance across 1.66 Å (Si–O, the film's atom first); contacts within 1.17 times their covalent radii and 0.7 Å of both atoms' shortest: Si–O 4.0 per nm² at 1.66 Å, Si–Bi 4.0 per nm² at 2.77 Å", "structure": {"cell_A": [[3.884, 0.0, 0.0], [0.0, 12.826, 0.0], [0.0, 0.0, 61.44]], "symbols": "Bi O Se O Bi Bi O Se O Bi Bi O Se O Bi Bi O Se O Bi Bi O Se O Bi Bi O Se O Bi Bi O Se O Bi Bi O Se O Bi Bi O Se O Bi Bi O Se O Bi Bi O Se O Bi Bi O Se O Bi Si Si Si Si Si Si Si Si Si Si Si Si Si Si Si Si H Si Si Si Si Si Si Si Si Si Si Si Si Si Si Si Si H Si Si Si Si Si Si Si Si Si Si Si Si Si Si Si Si H Si Si Si Si Si Si Si Si Si Si Si Si Si Si Si Si H", "substrate_atoms": 60, "positions_from_the_learned_potential_A": [[3.87, 1.36, 6.75], [1.94, 2.59, 6.93], [0.01, 5.84, 7.85], [3.88, 2.23, 8.73], [1.94, 3.43, 8.94], [3.88, 0.46, 10.33], [1.94, 1.75, 10.61], [3.88, 4.71, 11.53], [3.88, 1.2, 12.46], [1.94, 2.41, 12.84], [1.94, 5.83, 13.93], [1.94, 0.62, 14.31], [3.88, 3.53, 15.24], [3.88, 0.03, 16.16], [1.94, 1.23, 16.54], [1.94, 4.65, 17.63], [3.88, 5.85, 18.01], [3.88, 2.35, 18.94], [1.94, 5.27, 19.86], [1.94, 0.05, 20.24], [1.94, 3.48, 21.33], [3.88, 4.68, 21.71], [3.79, 1.2, 22.75], [1.98, 4.07, 23.59], [3.88, 5.17, 24.05], [2.11, 2.25, 24.93], [0.03, 3.4, 25.35], [3.4, 12.76, 26.52], [3.07, 3.37, 28.71], [1.02, 4.74, 27.9], [1.93, 7.77, 6.75], [3.88, 9.01, 6.93], [1.95, 12.25, 7.85], [1.94, 8.64, 8.73], [3.88, 9.84, 8.94], [1.94, 6.87, 10.33], [0.0, 8.17, 10.61], [1.94, 11.12, 11.53], [1.94, 7.62, 12.46], [3.88, 8.82, 12.84], [3.88, 12.24, 13.93], [3.88, 7.03, 14.31], [1.94, 9.94, 15.24], [1.94, 6.44, 16.16], [3.88, 7.64, 16.54], [3.88, 11.06, 17.63], [1.94, 12.27, 18.01], [1.94, 8.77, 18.94], [3.88, 11.68, 19.86], [3.88, 6.47, 20.24], [3.88, 9.89, 21.33], [1.94, 11.09, 21.71], [2.02, 7.59, 22.78], [3.84, 10.51, 23.55], [1.95, 11.62, 24.04], [3.76, 8.7, 24.9], [1.91, 9.83, 25.34], [2.96, 6.43, 26.73], [3.29, 9.82, 28.68], [1.46, 11.19, 27.89], [1.21, 10.59, 53.19], [3.15, 11.62, 52.42], [3.16, 11.63, 50.07], [1.22, 12.66, 49.27], [1.22, 12.66, 46.92], [1.22, 10.49, 46.12], [1.22, 10.52, 43.77], [3.16, 11.56, 42.96], [3.16, 11.59, 40.61], [1.22, 12.63, 39.81], [1.22, 12.66, 37.45], [1.22, 10.49, 36.65], [1.24, 10.45, 34.31], [3.18, 11.51, 33.59], [3.21, 11.51, 31.28], [1.28, 12.46, 30.35], [1.21, 10.6, 54.69], [3.16, 0.97, 53.19], [1.21, 2.01, 52.42], [1.22, 2.01, 50.07], [3.16, 3.04, 49.27], [3.16, 3.04, 46.92], [3.16, 0.87, 46.12], [3.16, 0.9, 43.77], [1.22, 1.94, 42.96], [1.22, 1.97, 40.61], [3.16, 3.01, 39.81], [3.16, 3.04, 37.45], [3.16, 0.87, 36.65], [3.16, 0.88, 34.29], [1.22, 1.89, 33.42], [1.19, 1.86, 31.02], [3.12, 2.99, 30.3], [3.15, 0.98, 54.69], [1.21, 4.18, 53.19], [3.15, 5.21, 52.42], [3.16, 5.22, 50.07], [1.22, 6.25, 49.27], [1.22, 6.24, 46.92], [1.22, 4.08, 46.12], [1.22, 4.11, 43.77], [3.16, 5.14, 42.96], [3.16, 5.17, 40.61], [1.22, 6.21, 39.81], [1.22, 6.24, 37.45], [1.22, 4.08, 36.65], [1.21, 4.04, 34.31], [3.15, 5.11, 33.59], [3.13, 5.09, 31.29], [1.19, 6.02, 30.34], [1.21, 4.19, 54.69], [3.16, 7.38, 53.19], [1.21, 8.42, 52.42], [1.22, 8.42, 50.07], [3.16, 9.46, 49.27], [3.16, 9.45, 46.92], [3.16, 7.28, 46.12], [3.16, 7.31, 43.77], [1.22, 8.35, 42.96], [1.22, 8.38, 40.61], [3.16, 9.42, 39.81], [3.16, 9.45, 37.45], [3.16, 7.28, 36.65], [3.17, 7.3, 34.29], [1.24, 8.3, 33.39], [1.27, 8.27, 30.99], [3.23, 9.42, 30.27], [3.15, 7.39, 54.69]], "relaxed_positions_A": [[3.87, 1.36, 6.75], [1.94, 2.59, 6.93], [0.01, 5.84, 7.85], [3.88, 2.23, 8.73], [1.94, 3.43, 8.94], [3.88, 0.46, 10.33], [1.94, 1.75, 10.61], [3.88, 4.71, 11.53], [3.88, 1.2, 12.46], [1.94, 2.41, 12.84], [1.94, 5.83, 13.93], [1.94, 0.62, 14.31], [3.88, 3.53, 15.24], [3.88, 0.03, 16.16], [1.94, 1.23, 16.54], [1.94, 4.65, 17.63], [3.88, 5.85, 18.01], [3.88, 2.35, 18.94], [1.94, 5.27, 19.86], [1.94, 0.05, 20.24], [1.94, 3.48, 21.33], [3.88, 4.68, 21.71], [3.77, 1.21, 22.72], [1.97, 4.06, 23.58], [3.85, 5.16, 24.08], [2.09, 2.24, 24.96], [-0.0, 3.38, 25.37], [3.41, 12.78, 26.48], [3.1, 3.4, 28.66], [1.1, 4.68, 27.91], [1.93, 7.77, 6.75], [3.88, 9.01, 6.93], [1.95, 12.25, 7.85], [1.94, 8.64, 8.73], [3.88, 9.84, 8.94], [1.94, 6.87, 10.33], [0.0, 8.17, 10.61], [1.94, 11.12, 11.53], [1.94, 7.62, 12.46], [3.88, 8.82, 12.84], [3.88, 12.24, 13.93], [3.88, 7.03, 14.31], [1.94, 9.94, 15.24], [1.94, 6.44, 16.16], [3.88, 7.64, 16.54], [3.88, 11.06, 17.63], [1.94, 12.27, 18.01], [1.94, 8.77, 18.94], [3.88, 11.68, 19.86], [3.88, 6.47, 20.24], [3.88, 9.89, 21.33], [1.94, 11.09, 21.71], [2.02, 7.59, 22.74], [3.85, 10.49, 23.53], [1.97, 11.6, 24.07], [3.78, 8.68, 24.9], [1.94, 9.8, 25.34], [3.0, 6.46, 26.71], [3.29, 9.86, 28.64], [1.42, 11.13, 27.91], [1.23, 10.57, 53.17], [3.18, 11.6, 52.39], [3.18, 11.61, 50.05], [1.24, 12.64, 49.25], [1.24, 12.63, 46.9], [1.24, 10.47, 46.1], [1.24, 10.5, 43.74], [3.18, 11.54, 42.94], [3.18, 11.57, 40.59], [1.24, 12.61, 39.78], [1.24, 12.63, 37.43], [1.24, 10.47, 36.62], [1.25, 10.43, 34.28], [3.2, 11.51, 33.57], [3.22, 11.49, 31.26], [1.28, 12.44, 30.35], [1.23, 10.58, 54.66], [3.18, 0.95, 53.17], [1.23, 1.98, 52.39], [1.24, 1.99, 50.05], [3.18, 3.02, 49.25], [3.18, 3.02, 46.9], [3.18, 0.85, 46.1], [3.18, 0.88, 43.74], [1.24, 1.92, 42.94], [1.24, 1.95, 40.59], [3.18, 2.99, 39.78], [3.18, 3.02, 37.43], [3.18, 0.85, 36.62], [3.17, 0.88, 34.26], [1.23, 1.87, 33.37], [1.21, 1.86, 30.97], [3.14, 2.98, 30.26], [3.18, 0.96, 54.66], [1.23, 4.16, 53.17], [3.18, 5.19, 52.39], [3.18, 5.19, 50.05], [1.24, 6.23, 49.25], [1.24, 6.22, 46.9], [1.24, 4.05, 46.1], [1.24, 4.08, 43.74], [3.18, 5.12, 42.94], [3.18, 5.15, 40.59], [1.24, 6.19, 39.78], [1.24, 6.22, 37.43], [1.24, 4.05, 36.62], [1.23, 4.02, 34.28], [3.17, 5.1, 33.57], [3.15, 5.07, 31.27], [1.2, 6.01, 30.35], [1.23, 4.17, 54.66], [3.18, 7.36, 53.17], [1.23, 8.4, 52.39], [1.24, 8.4, 50.05], [3.18, 9.44, 49.25], [3.18, 9.43, 46.9], [3.18, 7.26, 46.1], [3.18, 7.29, 43.74], [1.24, 8.33, 42.94], [1.24, 8.36, 40.59], [3.18, 9.4, 39.78], [3.18, 9.43, 37.43], [3.18, 7.26, 36.62], [3.19, 7.29, 34.26], [1.25, 8.29, 33.35], [1.28, 8.26, 30.93], [3.24, 9.41, 30.25], [3.18, 7.37, 54.66]], "largest_force_eV_per_A": 0.019}, "spins_of_the_dangling_bonds": ["from a start with opposed spins, and in our DFT code's spheres, the 4 atoms with dangling bonds on Si's joining face keep 0.22 µB, of both signs, when it's bare, and next to none in the joined cell", "spin on the dangling bonds of its joining face lowers Si's bare slab by 0.22 J/m², once it's relaxed again", "starting the dangling bonds with spin lowers the joined cell by next to nothing"], "notes_on_the_results": {"warnings": ["Alone, the slab of Si isn't fully reconstructed, and only its spins keep states out of the depths of its gap. Its bare levels, the dipole and the work may therefore be far from a real surface's, and so may the line-up where the crystals hardly bond.", "The joined cell has rearranged, moving an atom of O in Bi₂O₂Se by 1.9 Å, and another search could end elsewhere.", "The dangling bonds' spins were started only in the collinear ways that the method names, on structures that were found without them. r²SCAN often favours magnetism too much, and the real face may have none.", "The comparison with measurements had no search of the whole zone, and took every spin–orbit shift from r²SCAN, so it doesn't test how the edges of Bi₂O₂Se are found here."], "why_null": "Values of valence_offset_eV, conduction_offset_eV, interface_dipole_eV and alignment that aren't known to be sound are left out."}, "run_times": ["structure search with the learned potential PET-MAD and D3 (128 atoms): 270 s on 16 vCPUs (AMD EPYC).", "r²SCAN+rVV10 potentials and edges of a bulk crystal in our DFT code, 2 runs (2 to 5 atoms): 5 s each on 16 vCPUs (AMD EPYC, Intel Xeon).", "HSE06 band edges of a bulk crystal in our DFT code, 2 runs (2 to 5 atoms): 6 s each on 16 vCPUs (AMD EPYC, Intel Xeon).", "r²SCAN+rVV10 relaxation of a slab in our DFT code, 3 runs (60 to 128 atoms): 47 to 327 s each on 16 vCPUs (AMD EPYC, Intel Xeon).", "r²SCAN+rVV10 single point of a slab in our DFT code, 3 runs (60 to 128 atoms): 30 to 174 s each on 16 vCPUs (AMD EPYC).", "r²SCAN+rVV10 single point of a slab, from further starts of its spins, in our DFT code, 4 runs (68 to 128 atoms): 45 to 297 s each on 16 vCPUs (AMD EPYC, Intel Xeon).", "r²SCAN+rVV10 relaxation of a slab, from further starts of its spins, in our DFT code (68 atoms): 521 s on 16 vCPUs (Intel Xeon).", "HSE06 band edges of Bi₂O₂Se, at listed points and over the zone, in our DFT code (5 atoms): 14 s on 16 vCPUs (AMD EPYC).", "HSE06 band edges of Bi₂O₂Se over the zone, without and with spin–orbit coupling, each started from r²SCAN, in our DFT code (5 atoms): 34 s on 16 vCPUs (Intel Xeon).", "HSE06 band edges of Si, at listed points and over the zone, in our DFT code (2 atoms): 7 s on 16 vCPUs (AMD EPYC)."]}